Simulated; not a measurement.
{"formula": "BaVTe3", "space_group": "Cmc2_1", "property": "plasma frequency and Fermi velocity", "method": {"name": "r²SCAN+rVV10", "program": "The DFT code and BoltzTraP2 26.3.1", "known_error": "In our tests on 28 metals, its plasma frequencies missed the measured ones by 13% in the median and were mostly too high, most of all in the magnets Fe and FeSn, at 1.7 and 2.6 times the measured."}, "notes": ["BoltzTraP2 interpolated the bands from 315 irreducible k-points. The sums over the Fermi surface are at 300 K, without spin–orbit coupling. The plasma frequency is Drude's, unscreened. All electrons are taken to have one mean free path λ, which isn't calculated. Correlations that make electrons heavier are left out.", "These are the figures of the magnetic order that is given, and can change much with that order.", "The remaining notes are on the crystal's structure and ground state.", "r²SCAN+rVV10 can give a metal moments that are too large, or that the real one lacks, and can choose the wrong order."], "structure": {"cell": {"a": 7.673, "b": 12.842, "c": 6.266}, "sites": [["Ba", "4a", 0, 0.1601, 0], ["V", "4a", 0, 0.4803, 0.2563], ["Te", "4a", 0, 0.328, 0.5288], ["Te", "8b", 0.248, 0.0885, 0.4897]], "relaxed_in": "r²SCAN+rVV10", "starting_structure": "a guess, made by putting other elements into another crystal's structure, and relaxing or resizing it with learned potentials"}, "values": {"plasma_frequency_eV": 1.03, "rms_fermi_velocity_1e5_m_per_s": 2.17, "resistivity_times_mean_free_path_1e-16_ohm_m2": 114, "lowest_plasma_frequency_eV": 0.99, "highest_plasma_frequency_eV": 1.1, "resistivity_times_mean_free_path_along_best_axis_1e-16_ohm_m2": 102, "resistivity_times_mean_free_path_along_worst_axis_1e-16_ohm_m2": 137, "spin_polarisation_of_current_percent": 8}, "ground_state": {"method": "r²SCAN+rVV10", "program": "dft", "energy_above_hull_meV_per_atom": 125, "magnetic_order": "ferromagnetic"}, "notes_on_the_results": {"notes": ["The plasma frequency is 1.10 eV along b, 0.99 along c and 0.99 along a, with a root mean square of 1.03.", "The resistivity times λ is 102 × 10⁻¹⁶ Ω m² along b, 110 along c and 137 along a, with a harmonic mean of 114.", "The mean plasma frequency is 0.76 eV for the majority spin and 0.70 eV for the minority spin, which add in squares. In these sums the two spins have 0.23 and 0.04 states per eV and atom, with root-mean-square velocities of 1.71 and 3.96 × 10⁵ m/s. With one relaxation time, the current's spin polarisation is 8%, in favour of the majority spin."]}, "run_times": {"this_property": ["r²SCAN+rVV10 single point with band energies, 5 runs (10 atoms, 288 k-points, spin-polarised): from 44 s (bands at 52 k-points) to 3.4 min (bands at 320 k-points) on 16 vCPUs, summing to 8.8 min.", "BoltzTraP2, band interpolation and Boltzmann transport, 3 runs (10 atoms, 13 bands): from 3 s (52 irreducible k-points) to 5 s (315 irreducible k-points) on 4 vCPUs (AMD EPYC), summing to 12 s.", "Together these used 2.4 vCPU-hours."]}}